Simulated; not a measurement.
{"film": "amorphous In–Ga oxide (In:Ga = 1:5)", "defect": "one H in an oxygen vacancy", "series": "Single H atoms in oxygen vacancies in amorphous In–Ga oxide (In:Ga = 1:5), from site to site", "method": "Plane-wave PAW DFT in our DFT code, at the one k-point (¼, ¼, ¼) and at the film's own fixed lattice. r²SCAN found the structures, with the middle of a smooth cutoff at 330 eV in the searches and then at 540 eV. HSE06, DD-PBE0 and HISS are single points at those structures, at 510 eV. DD-PBE0 has 1/ε∞ = 0.298 of exact exchange, by the film's calculated ε∞, and HISS is a double range-separated hybrid. An even number of electrons was relaxed without spin, and then tested for a lower magnetic state in r²SCAN, but in the hybrids only at saddles with a narrow gap. \"HSE06, relaxed\" is no single point, but has each structure converged again in HSE06. At each charge DFT relaxed starting structures about the site, and for a full shell that stayed there a learned potential proposed more. The lowest form at the site was taken, which needn't be the lowest in the cell. Where hops were searched, it then settled, step by step, into any lower minimum that it reaches with its electrons kept, either over less than 0.2 eV or, if that minimum is no hop away, by a way no higher than its lowest hop. Values are for the settled form unless they say otherwise. Only forms with the H on metal were searched, and a hydroxyl beside trapped electrons may lie lower. Further electrons count as the defect's if a metal within 4.2 Å of the H has a good share of them, so their trap may be a new bond beside it. Some starts at −1 moved metals or an O by 1 to 3 Å to make room for one, and how fast such a form arises is unknown. The learned potential followed up only the first round of those starts, and only where that gave a new or lower form. A hop moves an O or H by over 1.5 Å to another site, or changes what an H is bonded to. It keeps any trapped electrons at every minimum and saddle on its way, and in r²SCAN has a barrier back of at least 0.15 eV. Its barrier is r²SCAN's highest saddle over the start, with no zero-point energy or correction for images. Where it has several, those within 0.1 eV of that one were tested too, and some lower ones, as where its prefactor is large. Its rate adds the waiting time over any of them that lengthens the wait by a quarter or more in some method. An untested one may still be the slowest. A rate is along that one way, and counts no time in any minimum but the start. A hop's end may fall further. A single hop may be undone, so these aren't the activation energies of diffusion. Climbing-image nudged elastic bands (NEBs) ran towards the likeliest neighbouring minima. A saddle was sought at each hump, and any that converged was relaxed down both sides, until saddles, or NEBs with no hump, joined the two ends, or a few rounds had run. The lowest hops found are given, with each sort of end in turn. Rates are from harmonic transition-state theory with quantum modes and no thermal expansion, times Skodje and Truhlar's tunnelling factor for a parabolic barrier. A prefactor is one saddle's rate divided by exp(−barrier/kT), so it includes the zero-point energy, which the barrier leaves out. Every method's rate has r²SCAN's prefactor, in which any other mode within 15 cm⁻¹ of zero counts as 15. The modes are the whole cell's, at the lower cutoff. Structures and charges are r²SCAN's. In, Ga and Zn count as bonded to O within 2.65, 2.35 and 2.5 Å, and to H within 2.45, 2.2 and 2.25. A bond to O is broken or made if it passes that by 0.15 Å on both sides. Coordinates are in Å from the O, the vacant site, the H or the middle of two H.", "film's_making": "The film is modelled by 8 cubic, periodic and stoichiometric cells of 180 atoms, with no surface and no hydrogen of their own. A learned potential cooled each from a melt, at 10 K/ps from 1,900 to 700 K, at no pressure. r²SCAN relaxed the cells to zero pressure, though a cube keeps a shear stress of about 1 GPa, and aged them: it put a vacancy (neutral, and +2) or a proton at each O, or a hydride beside each metal atom, relaxed, undid that and relaxed again, and kept any form that was over 0.04 eV lower with no O–O or metal–metal bond. A wider search can still find lower ones. A sputtered or ALD film isn't made so, and its structure may differ.", "known_errors": "At 34 sites r²SCAN's search was repeated with twice the effort and another seed. Of their 50 lowest barriers, 37 stayed within 0.05 eV. The rest moved by a median of 24%, and three several-fold, mostly as the defect began in another form. At the full cutoff and with opposite finite differences, 12 hops' r²SCAN prefactors moved by 0.08 of a decade (root mean square; 20%), but the harmonic approximation itself wasn't tested. Converged again in cells eight times as large, in r²SCAN at the lower cutoff, 61 barriers moved by 0.10 eV (root mean square; 12% of their mean), and most where the defect rearranges the film widely. Nine more had saddles whose filled level lay over r²SCAN's conduction edge or within 0.3 eV of it, and at least four of those ionised. Even with their electrons kept at the defect, the nine fell by 25% on average (17% in HSE06 at those structures), and two by over 75%. At the same structures, 31 r²SCAN barriers differed in VASP by 0.05 eV (root mean square; 6%). Against the RPA at the same structures, 36 barriers of defects with H were on average 12% lower in r²SCAN, and 7 to 8% in HSE06 and DD-PBE0, while HISS's scattered by 12%. For 24 of bare vacancies, the root mean square difference was 5% in HSE06 and DD-PBE0, 10% in r²SCAN and 14% in HISS.", "lab_check": "We found no measured barrier or rate that is known to be this defect's, so these values are unchecked. Models of films' anneals and transistors' drift that were built on like calculations have missed their tests against measurements.", "cell": {"atoms": "In12 Ga60 O108", "side_Å": 12.98, "film's_density_g/cm³": 5.5}, "site": "cell 2, site 98 (Ga3), an O that was chosen at random, apart from its cell's others", "charges": [{"charge": "+1", "start": {"vacant_O_site_in_the_perfect_film": {"its_metals_(and_how_many_O_each_has)": "Ga at 1.87 Å (4 O), Ga at 1.91 Å (5 O), Ga at 1.92 Å (5 O)", "Bader_charge_e": -1.3, "electron's_potential_energy_over_the_mean_at_O_eV": -0.03}, "hydrogen_is": "H on metal", "hydrogen": [{"nearest_O_Å": 2.226, "its_metals": "Ga at 1.53 Å (3 O)", "Bader_charge_e": -0.36}]}, "search": "70 relaxations at neighbouring places, 41 NEBs and 45 saddles", "hops": [{"hop": "H moves among the metals", "saddles_on_the_way": 2, "at_the_highest": "a rearrangement on the way", "H_moves_Å": [2.14], "film's_change": {"furthest_move": "Ga by 1.28 Å", "move_over_0.5_Å": "6 Ga and 3 O", "bonds_broken": "1 In–O and 4 Ga–O", "bonds_made": "6 Ga–O"}, "saddle": {"its_unstable_mode_moves_most": "Ga", "hydrogen": [{"nearest_O_Å": 2.358, "its_metals": "Ga at 1.77 Å (4 O), Ga at 1.77 Å (4 O)", "Bader_charge_e": -0.44}], "moving_O's_metals": "Ga at 1.83 Å (5 O), Ga at 1.87 Å (4 O), Ga at 1.92 Å (4 O)", "atoms_within_3.5_Å_of_the_moving_O_xyz": "O 0.00 0.00 0.00; Ga -0.34 -0.69 -1.66; Ga 0.16 -1.08 1.52; Ga 0.14 1.92 -0.03; O -2.16 0.63 -1.35; O 1.71 1.87 -0.94; O 0.45 -2.69 0.72; O 1.64 -0.34 2.37; O 0.47 2.28 1.74; O -1.35 -1.06 2.54; O 0.36 0.22 -3.08; O 2.70 -0.58 -1.55; Ga 3.16 0.75 -0.23; O -1.71 -1.80 -2.14; Ga -3.12 -0.91 -1.07; O -0.96 3.27 -0.63", "imaginary_wavenumber_cm⁻¹": 117}, "end": {"hydrogen_is": "H on metal", "hydrogen": [{"nearest_O_Å": 2.352, "its_metals": "Ga at 1.59 Å (4 O), Ga at 2.12 Å (4 O)", "Bader_charge_e": -0.41}]}, "end_over_the_start_eV": {"r²SCAN": 0.44, "HSE06": 0.42, "DD-PBE0": 0.41, "HISS": 0.37, "HSE06, relaxed": 0.44}, "barrier_eV": {"r²SCAN": 0.6, "HSE06": 0.64, "DD-PBE0": 0.67, "HISS": 0.69, "HSE06, relaxed": 0.66}, "barrier's_range_across_methods": {"eV": 0.09, "percent_of_their_mean": 14}, "zero-point_change_eV": -0.04, "rates": {"100 °C": {"prefactor_THz": 2.8, "log10_of_the_rate_per_second": {"r²SCAN": 4.4, "HSE06": 3.7, "DD-PBE0": 3.4, "HISS": 3.1, "HSE06, relaxed": 3.5}, "range_in_decades": 1.3, "H's_rate_over_D's": 1.3}, "250 °C": {"prefactor_THz": 2.1, "log10_of_the_rate_per_second": {"r²SCAN": 6.6, "HSE06": 6.1, "DD-PBE0": 5.9, "HISS": 5.7, "HSE06, relaxed": 5.9}, "range_in_decades": 0.9, "H's_rate_over_D's": 1.2}, "400 °C": {"prefactor_THz": 1.8, "log10_of_the_rate_per_second": {"r²SCAN": 7.8, "HSE06": 7.4, "DD-PBE0": 7.3, "HISS": 7.1, "HSE06, relaxed": 7.3}, "range_in_decades": 0.7, "H's_rate_over_D's": 1.1}}}, {"hop": "H moves among the metals", "saddles_on_the_way": 1, "H_moves_Å": [2.67], "film's_change": {"furthest_move": "O by 1.01 Å", "move_over_0.5_Å": "4 O and 1 Ga", "bonds_broken": "5 Ga–O", "bonds_made": "3 Ga–O"}, "saddle": {"its_unstable_mode_moves_most": "H", "hydrogen": [{"nearest_O_Å": 2.398, "its_metals": "Ga at 1.82 Å (4 O), Ga at 1.90 Å (4 O)", "Bader_charge_e": -0.46}], "imaginary_wavenumber_cm⁻¹": 139}, "end": {"hydrogen_is": "H on metal", "hydrogen": [{"nearest_O_Å": 2.32, "its_metals": "Ga at 1.56 Å (3 O)", "Bader_charge_e": -0.44}]}, "end_over_the_start_eV": {"r²SCAN": 0.74, "HSE06": 0.83, "DD-PBE0": 0.86, "HISS": 0.91, "HSE06, relaxed": 0.83}, "barrier_eV": {"r²SCAN": 1.21, "HSE06": 1.31, "DD-PBE0": 1.37, "HISS": 1.51, "HSE06, relaxed": 1.33}, "barrier's_range_across_methods": {"eV": 0.29, "percent_of_their_mean": 22}, "zero-point_change_eV": -0.1, "rates": {"100 °C": {"prefactor_THz": 280.0, "log10_of_the_rate_per_second": {"r²SCAN": -1.9, "HSE06": -3.3, "DD-PBE0": -4.1, "HISS": -5.9, "HSE06, relaxed": -3.4}, "range_in_decades": 4.0, "H's_rate_over_D's": 1.5}, "250 °C": {"prefactor_THz": 160.0, "log10_of_the_rate_per_second": {"r²SCAN": 2.5, "HSE06": 1.5, "DD-PBE0": 1.0, "HISS": -0.3, "HSE06, relaxed": 1.4}, "range_in_decades": 2.8, "H's_rate_over_D's": 1.3}, "400 °C": {"prefactor_THz": 120.0, "log10_of_the_rate_per_second": {"r²SCAN": 5.0, "HSE06": 4.2, "DD-PBE0": 3.8, "HISS": 2.8, "HSE06, relaxed": 4.2}, "range_in_decades": 2.2, "H's_rate_over_D's": 1.2}}}, {"hop": "from H on metal to a hydroxyl", "saddles_on_the_way": 1, "H_moves_Å": [1.99], "film's_change": {"furthest_move": "O by 0.79 Å", "move_over_0.5_Å": "1 O and 1 Ga", "bonds_broken": "2 Ga–O", "bonds_made": "4 Ga–O"}, "saddle": {"its_unstable_mode_moves_most": "H", "hydrogen": [{"nearest_O_Å": 1.305, "next_O_Å": 2.63, "between_those_O_Å": 2.79, "nearest_O's_metals": "Ga at 2.03 Å (5 O), Ga at 2.05 Å (5 O), In at 2.15 Å (5 O)", "its_metals": "Ga at 1.67 Å (3 O)", "Bader_charge_e": 0.13}], "atoms_within_3.5_Å_of_the_moving_H_xyz": "H 0.00 0.00 0.00; O -0.44 0.59 1.08; Ga 0.87 -0.64 -1.28; Ga -2.28 0.31 0.27; O -1.85 1.47 -1.16; O 2.24 0.72 -1.35; Ga 0.36 2.32 1.85; In -0.10 -0.39 2.96; O 1.83 -2.21 -0.91; O -2.69 -1.52 -0.19; O -0.63 -2.27 2.24; O 0.16 3.43 0.42", "imaginary_wavenumber_cm⁻¹": 893}, "end": {"hydrogen_is": "a hydroxyl", "hydrogen": [{"nearest_O_Å": 1.002, "next_O_Å": 2.68, "between_those_O_Å": 3.53, "nearest_O's_metals": "Ga at 2.11 Å (5 O), In at 2.19 Å (5 O), Ga at 2.19 Å (5 O)", "Bader_charge_e": 0.49}], "trapped_electrons": {"of_the_highest_filled_level": "Ga with 3 O has 33% (and gains 1.04 e)"}}, "end_over_the_start_eV": {"r²SCAN": 1.1, "HSE06": 1.14, "DD-PBE0": 1.2, "HISS": 1.41, "HSE06, relaxed": 1.15}, "barrier's_range_across_methods": {"eV": 0.35, "percent_of_their_mean": 24}, "zero-point_change_eV": -0.1, "rates": {"100 °C": {"prefactor_THz": 180.0, "log10_of_the_rate_per_second": {"r²SCAN": -3.6, "HSE06": -4.9, "DD-PBE0": -5.8, "HISS": -8.4, "HSE06, relaxed": -5.1}, "range_in_decades": 4.8, "H's_rate_over_D's": 2.8}, "250 °C": {"prefactor_THz": 73.0, "log10_of_the_rate_per_second": {"r²SCAN": 1.1, "HSE06": 0.2, "DD-PBE0": -0.4, "HISS": -2.3, "HSE06, relaxed": 0.1}, "range_in_decades": 3.4, "H's_rate_over_D's": 2.0}, "400 °C": {"prefactor_THz": 48.0, "log10_of_the_rate_per_second": {"r²SCAN": 3.8, "HSE06": 3.1, "DD-PBE0": 2.6, "HISS": 1.1, "HSE06, relaxed": 3.0}, "range_in_decades": 2.6, "H's_rate_over_D's": 1.8}}}]}], "note_on_the_runs": "A run of rough relaxations has up to four, with the time of all and the steps of the longest.", "run_times": ["rough r²SCAN relaxations of a search, in our DFT code, 27 runs (180 atoms): 639 to 3,263 s each on 4 vCPUs (AMD EPYC, Intel Xeon).", "rough r²SCAN bands, with their saddles and descents, in our DFT code, 27 runs (180 atoms): 112 to 3,459 s each on 8 vCPUs (AMD EPYC, Intel Xeon).", "rough r²SCAN bands, with their saddles and descents, in our DFT code, 14 runs (180 atoms): 237 to 4,905 s each on 4 vCPUs (AMD EPYC, Intel Xeon).", "r²SCAN saddle search and single point, in our DFT code, 3 runs (180 atoms): 212 to 332 s each on 8 vCPUs (AMD EPYC, Intel Xeon).", "single points in HSE06, DD-PBE0, HISS, with the search for lower states, in our DFT code, 5 runs (180 atoms): 1,462 to 2,594 s each on 16 vCPUs (Intel Xeon).", "HSE06 saddle search and single point, in our DFT code, 3 runs (180 atoms): 1,591 to 2,838 s each on 16 vCPUs (Intel Xeon).", "r²SCAN relaxation and single point, in our DFT code, 3 runs (180 atoms): 181 to 248 s each on 8 vCPUs (AMD EPYC).", "HSE06 relaxation and single point, in our DFT code, 3 runs (180 atoms): 923 to 1,400 s each on 16 vCPUs (Intel Xeon).", "the whole cell's rough r²SCAN force constants, by finite differences, in our DFT code, 4 runs (180 atoms): 202 to 228 s each on one H100.", "single points in HSE06, DD-PBE0, HISS, with the search for lower states, in our DFT code (180 atoms): 73 s on one H100."]}